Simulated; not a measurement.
{"material": "Cmc2₁ SrBi₂Ta₂O₉(100) on Pnma BaI₂(100)", "family": "junctions of semiconductors and insulators", "design": {"substrate": "BaI2", "film": "SrBi2Ta2O9", "fit": 1}, "method": "One abrupt interface between two stoichiometric slabs in vacuum, at 0 K, with the film strained to the substrate. Indices are on the axes of each space group's standard setting. Each crystal was relaxed beforehand in r²SCAN+rVV10 in VASP. The learned potential PET-MAD ranked its faces and endings, and with D3 chose the arrangement, and but for magnetic metals and some other magnets set the film's thinning and inner displacements and each slab's far face, which DFT holds as they are. r²SCAN+rVV10 in our DFT code (PAW, 480 eV, dipole correction) relaxed up to 6 Å on each side of the interface, and the same atoms of each slab alone, for up to three pairs of endings. The values are those of the pair with the highest work of separation less the cost of its two cuts, which is the potential's less what the bare slabs gain in DFT. That pair's bare film is then compared, by its shape, with a table, made once beforehand, of the substrates that this library's calculations relaxed for the same cut of its face. Here the most like of them lies clearly above the lowest in a cell that tiles this one, of those with no more paired anions. So the film is also started from that lowest slab, strained to fit, and relaxed and run in the same way as the search's. It ends 0.38 J/m² lower, so the work of separation, the film's bare levels and the dipole are that film's. The field that carries the film's band edges to the interface in the joined cell is still fitted with the search's own film. Band edges are those of the unstrained bulk crystals in HSE06, plus any spin–orbit shift, lined up by the atoms' potentials in each slab's middle, and followed to the interface along any field there. The spin–orbit shifts of SrBi₂Ta₂O₉ are HSE06's own, on that build. They're how far the whole zone's edges move, against the mean potential, when the coupling is turned on. The spin–orbit shifts of BaI₂ are from r²SCAN in VASP.", "check_against_measurements": {"summary": "The valence offsets were compared with published measurements on 103 pairs, whatever face was measured, and the conduction offsets on 40, many of them derived from measured gaps. They were 0.91 and 0.93 eV off (root mean square). Half of the valence offsets were within 0.38 eV, but 19 missed by over 1 eV, and the worst by 3.9 eV. Sorted afterwards, those with a face that is said to be made neutral by a partly filled plane, or with a warning of a field, did no better than predicting no change, and those with a gap of over 6 eV were about 1.2 eV off. The work and the dipole are unchecked. About a fifth of the library was added after this comparison: most of its magnets, ordered alloys and semimetals, every crystal of over 24 atoms, and those with Pr, Nd or a noble gas.", "properties": {"valence offset": {"bar": "missed, with a mean error in a change of 0.92 eV, against a bar of 0.35 and 1.76 for predicting no change", "least_change_taken_as_resolved": "0.95 eV"}, "conduction offset": {"bar": "missed, with a mean error in a change of 0.70 eV, against a bar of 0.35 and 1.42 for predicting no change", "least_change_taken_as_resolved": "0.95 eV"}}}, "known_limit": "Our DFT code often warns that a k-mesh, which is shifted off Γ, lacks the crystal's symmetry. For 107 bulk crystals with that warning, the HSE06 gaps were within 0.1 eV of VASP's. Its effect on the slabs is untested.", "warnings": ["Only those faces of SrBi₂Ta₂O₉ that have small cells were tried, so it may have one of lower energy.", "Nothing tests how far the two crystals would react in time, or whether this interface could be grown. Other faces, endings or oxygen contents can give very different values."], "caution": "Some of these results are doubtful; see the notes after them.", "substrate": {"formula": "BaI2", "space_group": "Pnma", "lattice_lengths_A": [8.895, 5.285, 10.696], "face": "(100)", "cells_in_the_ending": 1, "outer_planes_before_relaxing": "I, I at 1.0 Å, Ba₂ at 2.0 Å, I at 2.9 Å", "on_the_relaxed_bare_face": "each element's outermost atom lies at a depth of 0.0 Å for I and 1.5 Å for Ba", "hse06_gap_eV": 3.9, "r2scan_rvv10_gap_without_spin_orbit_coupling_eV": 3.68, "spin_orbit_coupling_included": true, "bare_ionisation_energy_eV": 6.85, "bare_electron_affinity_eV": 2.95}, "film": {"formula": "SrBi2Ta2O9", "space_group": "Cmc2_1", "lattice_lengths_A": [24.755, 5.533, 5.518], "face": "(100)", "cells_in_the_ending": 1, "outer_planes_before_relaxing": "O₂, Bi₂ at 1.3 Å, O₂ at 2.3 Å (the cut goes through a plane of O₄, and leaves it partly filled, with O₂)", "on_the_relaxed_bare_face": "each element's outermost atom lies at a depth of 0.0 Å for Bi, 0.6 Å for O, 4.9 Å for Ta and 7.3 Å for Sr", "note": "The lattice lengths are the unstrained crystal's, and the bare levels the strained film's.", "hse06_gap_eV": 3.74, "r2scan_rvv10_gap_without_spin_orbit_coupling_eV": 2.9, "spin_orbit_coupling_included": true, "bare_ionisation_energy_eV": 5.79, "bare_electron_affinity_eV": 2.04}, "fit": "2 cells of SrBi₂Ta₂O₉(100) on 1 of BaI₂(100), with [001] along [010], in 56.5 Å² and 142 atoms; the film is strained by −3.3% and −4.2% in the plane and +3.2% along its normal", "values": {"valence_offset_eV": null, "conduction_offset_eV": null, "work_of_separation_J_per_m2": 0.41, "shortest_distance_across_A": 2.77, "interface_dipole_eV": null, "alignment": null}, "standard_errors": {"work_of_separation_J_per_m2": 0.01, "interface_dipole_eV": null}, "definitions": {"valence_offset_eV": "The film's valence edge less the substrate's.", "conduction_offset_eV": "The film's conduction edge less the substrate's.", "work_of_separation_J_per_m2": "The energy to part the interface into two relaxed slabs, with the film still strained.", "shortest_distance_across_A": "The shortest distance between an atom of the substrate and one of the film.", "interface_dipole_eV": "How far joining raises the film's levels against the substrate's, from where a common vacuum level puts them.", "standard_errors": "Rough allowances for tied endings or joined cells, a field in a slab, charge in r²SCAN's bands or a semimetal's gap on the k-mesh. They aren't statistical, and leave out the method's own error."}, "search": ["the learned potential PET-MAD, with D3's dispersion, relaxed 32 placings of 2 pairs of endings, and has a work of separation of 0.76 J/m² for this one, against its own bare slabs", "BaI₂ ends, before relaxing and in one cell of its face, in I, I at 1.0 Å, Ba₂ at 2.0 Å, I at 2.9 Å", "SrBi₂Ta₂O₉ ends, before relaxing and in one cell of its face, in O₂, Bi₂ at 1.3 Å, O₂ at 2.3 Å (the cut goes through a plane of O₄, and leaves it partly filled, with O₂)"], "other_endings": null, "bonding": "shortest distance across 2.77 Å (O–Ba, the film's atom first); contacts within 1.17 times their covalent radii and 0.7 Å of both atoms' shortest: O–Ba 7.1 per nm² at 2.77–3.00 Å, Bi–I 5.3 per nm² at 3.06–3.32 Å", "structure": {"cell_A": [[5.285, 0.0, 0.0], [0.0, 10.696, 0.0], [0.0, 0.0, 61.44]], "symbols": "I I Ba Ba I I I I Ba Ba I I I I Ba Ba I I I I Ba Ba I I I I Ba Ba I I O O Bi Bi O O Ta Ta O O O O Sr Sr O O O O O O Ta Ta O O Bi Bi O O O O Bi Bi O O Ta Ta O O O O Sr Sr O O O O Ta Ta O O O O Bi Bi O O O O Bi Bi O O Ta Ta O O O O Sr Sr O O O O O O Ta Ta O O Bi Bi O O O O Bi Bi O O Ta Ta O O O O Sr Sr O O O O Ta Ta O O O O Bi Bi O O", "substrate_atoms": 30, "positions_from_the_learned_potential_A": [[1.31, 3.27, 6.86], [1.32, 9.8, 7.14], [1.32, 6.67, 8.69], [3.96, 1.34, 8.34], [3.97, 4.68, 9.5], [3.97, 8.88, 10.38], [1.32, 1.71, 10.95], [1.32, 6.1, 12.06], [1.32, 9.42, 12.99], [3.96, 4.07, 13.02], [3.96, 0.75, 13.95], [3.96, 7.14, 14.99], [1.32, 3.55, 15.47], [1.32, 9.95, 16.5], [1.32, 6.63, 17.44], [3.96, 1.28, 17.47], [3.96, 4.6, 18.4], [3.96, 8.9, 19.44], [1.32, 1.8, 19.92], [1.32, 6.1, 20.95], [1.32, 9.42, 21.89], [3.96, 4.07, 21.92], [3.96, 0.75, 22.85], [4.05, 6.97, 24.04], [1.5, 3.54, 24.45], [1.15, 9.91, 25.33], [1.57, 6.54, 26.6], [3.77, 1.24, 26.35], [4.5, 4.23, 27.48], [3.69, 9.04, 27.92], [0.1, 3.72, 54.58], [2.74, 9.96, 54.58], [3.72, 3.17, 53.52], [1.08, 10.51, 53.51], [1.46, 3.45, 52.16], [4.1, 10.21, 52.16], [1.48, 2.85, 50.38], [4.12, 0.12, 50.37], [3.12, 1.76, 50.44], [0.48, 1.2, 50.45], [0.03, 3.98, 49.87], [2.67, 9.68, 49.87], [1.39, 0.13, 48.18], [4.03, 2.83, 48.18], [4.14, 0.35, 48.19], [1.5, 2.61, 48.19], [2.62, 9.71, 46.38], [5.26, 3.95, 46.37], [0.47, 1.19, 46.0], [3.11, 1.77, 46.0], [4.12, 0.14, 45.97], [1.48, 2.83, 45.97], [4.12, 10.55, 44.11], [1.47, 3.11, 44.11], [1.32, 0.03, 43.09], [3.97, 2.93, 43.09], [0.04, 1.46, 41.81], [2.69, 1.5, 41.81], [2.69, 9.53, 41.79], [0.04, 4.14, 41.79], [3.96, 0.26, 40.5], [1.32, 2.7, 40.5], [1.47, 0.44, 39.49], [4.12, 2.52, 39.49], [1.48, 0.15, 37.62], [4.12, 2.81, 37.62], [3.11, 9.79, 37.6], [0.48, 3.86, 37.6], [5.26, 1.27, 37.22], [2.62, 1.69, 37.23], [1.39, 2.8, 35.41], [4.03, 0.16, 35.41], [4.14, 3.03, 35.42], [1.5, 10.64, 35.41], [2.65, 1.68, 33.66], [5.27, 1.28, 33.66], [4.13, 2.8, 33.19], [1.48, 0.17, 33.21], [0.5, 3.85, 33.19], [3.12, 9.79, 33.16], [4.11, 2.38, 31.35], [1.43, 0.68, 31.38], [1.23, 2.4, 29.99], [3.91, 0.39, 30.21], [2.74, 1.53, 28.91], [0.07, 1.11, 28.9], [0.1, 9.07, 54.58], [2.74, 4.61, 54.58], [3.72, 8.51, 53.52], [1.08, 5.16, 53.51], [1.46, 8.8, 52.16], [4.1, 4.87, 52.16], [1.48, 8.19, 50.38], [4.12, 5.46, 50.37], [3.12, 7.11, 50.44], [0.48, 6.55, 50.45], [0.03, 9.33, 49.87], [2.67, 4.33, 49.87], [1.39, 5.48, 48.18], [4.03, 8.18, 48.18], [4.14, 5.7, 48.19], [1.5, 7.96, 48.19], [2.62, 4.36, 46.38], [5.26, 9.3, 46.37], [0.47, 6.54, 46.0], [3.11, 7.12, 46.0], [4.12, 5.49, 45.97], [1.48, 8.17, 45.97], [4.12, 5.2, 44.11], [1.47, 8.46, 44.11], [1.32, 5.38, 43.09], [3.97, 8.28, 43.09], [0.04, 6.8, 41.81], [2.69, 6.85, 41.81], [2.69, 4.18, 41.79], [0.04, 9.48, 41.79], [3.96, 5.61, 40.5], [1.32, 8.05, 40.5], [1.47, 5.79, 39.49], [4.12, 7.87, 39.49], [1.48, 5.5, 37.62], [4.12, 8.16, 37.62], [3.11, 4.44, 37.6], [0.48, 9.21, 37.6], [5.26, 6.62, 37.22], [2.62, 7.04, 37.23], [1.39, 8.15, 35.41], [4.03, 5.51, 35.41], [4.14, 8.37, 35.42], [1.5, 5.29, 35.41], [2.64, 7.03, 33.68], [0.0, 6.64, 33.7], [4.13, 8.14, 33.22], [1.49, 5.49, 33.29], [0.49, 9.22, 33.16], [3.15, 4.45, 33.21], [4.06, 7.62, 31.4], [1.41, 5.97, 31.47], [1.67, 7.74, 30.23], [4.32, 5.66, 30.24], [2.73, 6.35, 29.12], [0.23, 6.85, 29.02]], "relaxed_positions_A": [[1.31, 3.27, 6.86], [1.32, 9.8, 7.14], [1.32, 6.67, 8.69], [3.96, 1.34, 8.34], [3.97, 4.68, 9.5], [3.97, 8.88, 10.38], [1.32, 1.71, 10.95], [1.32, 6.1, 12.06], [1.32, 9.42, 12.99], [3.96, 4.07, 13.02], [3.96, 0.75, 13.95], [3.96, 7.14, 14.99], [1.32, 3.55, 15.47], [1.32, 9.95, 16.5], [1.32, 6.63, 17.44], [3.96, 1.28, 17.47], [3.96, 4.6, 18.4], [3.96, 8.9, 19.44], [1.32, 1.8, 19.92], [1.32, 6.1, 20.95], [1.32, 9.42, 21.89], [3.96, 4.07, 21.92], [3.96, 0.75, 22.85], [4.04, 6.99, 24.04], [1.48, 3.53, 24.45], [1.15, 9.9, 25.34], [1.56, 6.55, 26.62], [3.78, 1.24, 26.35], [4.46, 4.25, 27.46], [3.67, 9.04, 27.93], [0.1, 3.73, 54.59], [2.74, 9.96, 54.59], [3.72, 3.17, 53.53], [1.08, 10.51, 53.52], [1.46, 3.46, 52.17], [4.1, 10.22, 52.17], [1.48, 2.85, 50.38], [4.12, 0.12, 50.38], [3.12, 1.76, 50.45], [0.48, 1.21, 50.46], [0.03, 3.99, 49.88], [2.67, 9.68, 49.88], [1.39, 0.14, 48.19], [4.03, 2.84, 48.19], [4.15, 0.36, 48.2], [1.5, 2.62, 48.19], [2.62, 9.72, 46.38], [5.26, 3.96, 46.38], [0.47, 1.2, 46.01], [3.11, 1.77, 46.01], [4.12, 0.14, 45.98], [1.48, 2.83, 45.98], [4.12, 10.55, 44.11], [1.47, 3.12, 44.12], [1.32, 0.04, 43.1], [3.97, 2.94, 43.1], [0.04, 1.46, 41.81], [2.69, 1.51, 41.81], [2.69, 9.53, 41.8], [0.04, 4.14, 41.79], [3.96, 0.26, 40.51], [1.32, 2.71, 40.51], [1.47, 0.44, 39.5], [4.12, 2.53, 39.49], [1.48, 0.16, 37.63], [4.12, 2.82, 37.63], [3.12, 9.8, 37.6], [0.48, 3.87, 37.61], [5.26, 1.28, 37.23], [2.62, 1.7, 37.23], [1.39, 2.81, 35.42], [4.03, 0.16, 35.42], [4.15, 3.03, 35.42], [1.5, 10.64, 35.42], [2.64, 1.69, 33.66], [5.27, 1.28, 33.66], [4.13, 2.81, 33.18], [1.48, 0.17, 33.21], [0.51, 3.85, 33.21], [3.13, 9.8, 33.17], [4.11, 2.39, 31.35], [1.45, 0.68, 31.37], [1.25, 2.41, 29.99], [3.92, 0.38, 30.2], [2.75, 1.53, 28.9], [0.08, 1.13, 28.9], [0.1, 9.08, 54.59], [2.74, 4.61, 54.59], [3.72, 8.52, 53.53], [1.08, 5.16, 53.52], [1.46, 8.8, 52.17], [4.1, 4.87, 52.17], [1.48, 8.2, 50.38], [4.12, 5.47, 50.38], [3.12, 7.11, 50.45], [0.48, 6.56, 50.46], [0.03, 9.33, 49.88], [2.67, 4.33, 49.88], [1.39, 5.48, 48.19], [4.03, 8.19, 48.19], [4.15, 5.71, 48.2], [1.5, 7.97, 48.19], [2.62, 4.37, 46.38], [5.26, 9.3, 46.38], [0.47, 6.55, 46.01], [3.11, 7.12, 46.01], [4.12, 5.49, 45.98], [1.48, 8.18, 45.98], [4.12, 5.21, 44.11], [1.47, 8.47, 44.12], [1.32, 5.38, 43.1], [3.97, 8.28, 43.1], [0.04, 6.81, 41.81], [2.69, 6.86, 41.81], [2.69, 4.18, 41.8], [0.04, 9.49, 41.79], [3.96, 5.61, 40.51], [1.32, 8.06, 40.51], [1.47, 5.79, 39.5], [4.12, 7.88, 39.49], [1.48, 5.51, 37.63], [4.12, 8.17, 37.63], [3.12, 4.45, 37.6], [0.48, 9.22, 37.61], [5.26, 6.63, 37.23], [2.62, 7.04, 37.23], [1.39, 8.16, 35.42], [4.03, 5.51, 35.42], [4.15, 8.38, 35.42], [1.5, 5.29, 35.42], [2.64, 7.04, 33.69], [-0.0, 6.64, 33.7], [4.13, 8.14, 33.21], [1.49, 5.49, 33.28], [0.49, 9.22, 33.17], [3.16, 4.46, 33.21], [4.06, 7.63, 31.4], [1.39, 5.97, 31.46], [1.66, 7.75, 30.23], [4.32, 5.66, 30.22], [2.71, 6.34, 29.12], [0.22, 6.86, 29.02]], "largest_force_eV_per_A": 0.056}, "notes_on_the_results": {"warnings": ["The slab of SrBi₂Ta₂O₉ carries a field. The values are less sure for that.", "In the slab of SrBi₂Ta₂O₉, the elements' potentials have shifted from the bulk's by amounts that differ by 0.66 eV, and their mean places its edges.", "SrBi₂Ta₂O₉'s bare levels, and so the dipole, are those of its partly filled plane, and may be far from a real surface's. So may the line-up, where the crystals hardly bond.", "Alone, the slab of SrBi₂Ta₂O₉ has rearranged, moving an atom of Bi by 2.8 Å. Its bare levels are that slab's, and the work is measured against it.", "In the joined cell, through much of the slab of SrBi₂Ta₂O₉, some distances between neighbours have changed by about 0.4 Å beyond any strain, so it may no longer have the structure that is named.", "The joined cell is the search's own, and wasn't started again from the lower bare film, so it may not be the lowest. A lower one would have a higher work, and could have another line-up and dipole.", "The comparison with measurements had each search's own bare slabs and joined cell, so it doesn't test a work that is found this way.", "The comparison with measurements had no search of the whole zone, and took every spin–orbit shift from r²SCAN, so it doesn't test how the edges of SrBi₂Ta₂O₉ are found here.", "Another pair of endings ties with the first, in this ranking or in the potential's alone, so its values could have come first."], "why_null": "Values of valence_offset_eV, conduction_offset_eV, interface_dipole_eV, alignment and other_endings that aren't known to be sound are left out."}, "run_times": ["structure search with the learned potential PET-MAD and D3 (142 atoms): 747 s on 16 vCPUs (AMD EPYC).", "r²SCAN+rVV10 potentials and edges of a bulk crystal in our DFT code, 2 runs (12 to 28 atoms): 6 to 16 s each on 16 vCPUs (AMD EPYC).", "HSE06 band edges of a bulk crystal in our DFT code (12 atoms): 20 s on 16 vCPUs (AMD EPYC).", "HSE06 band edges of a bulk crystal in our DFT code (28 atoms): 33 s on 60 vCPUs (AMD EPYC).", "r²SCAN+rVV10 relaxation of a slab in our DFT code, 5 runs (30 to 142 atoms): 48 to 656 s each on 16 vCPUs (Intel Xeon).", "r²SCAN+rVV10 single point of a slab in our DFT code, 5 runs (30 to 142 atoms): 22 to 293 s each on 16 vCPUs (AMD EPYC, Intel Xeon).", "r²SCAN+rVV10 relaxation of the film that starts from the table's slab in our DFT code (112 atoms): 442 s on 16 vCPUs (Intel Xeon).", "r²SCAN+rVV10 single point of the film that starts from the table's slab in our DFT code (112 atoms): 213 s on 16 vCPUs (Intel Xeon).", "HSE06 band edges of BaI₂, at listed points and over the zone, in our DFT code (12 atoms): 26 s on 16 vCPUs (AMD EPYC).", "HSE06 band edges of SrBi₂Ta₂O₉, at listed points and over the zone, in our DFT code (28 atoms): 77 s on 16 vCPUs (AMD EPYC).", "HSE06 band edges of SrBi₂Ta₂O₉ over the zone, without and with spin–orbit coupling, each started from r²SCAN, in our DFT code (28 atoms): 733 s on 16 vCPUs (Intel Xeon)."]}